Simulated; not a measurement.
{"series": "Adsorption of water and the alcohols, ROH, on α-cristobalite SiO₂(101) with 4.9 Cl per nm²", "what_changes": "the group R", "about": "These values are gathered from the members' own records, and the series may have further members that aren't given here. A pair of members is compared in the methods that have both. The methods disagree on it if two put it in opposite orders, each by more than any stated margin, and it's otherwise too close to tell if one is within that margin. Signs are counted likewise. A percentage is null where the mean size is within the margin. Agreement between methods doesn't show that they're right.", "quantities": [{"quantity": "adsorption energy, in eV", "methods_and_checks": ["Plane-wave PAW DFT, with one adsorbate in a periodic slab's cell. A learned potential proposed the poses, r²SCAN+rVV10 relaxed the best, and the other functionals took its lowest structure, which they relaxed again on metals and left as it was elsewhere, so another form may be lower in them. Each value is for the lowest structure found in which the adsorbate stays whole, counted from the clean slab and the free adsorbate, and is negative for binding. A member that reacted in every start, or in effect in its lowest structure, is missing. Reactions weren't searched for and no barrier was calculated, so a member with no remark on a lower product may be only metastable too. Members can also differ in their cell, as each one's coverage shows, and unlike surfaces in their slab's thickness and in how fully they're ended."], "members": [{"member": "H2O", "note": "0.6 per nm²; no bond to the surface; its class is unchecked against measurements", "r²SCAN+rVV10": -0.29, "rev-vdW-DF2": -0.2, "RPBE-D3": -0.15, "HSE06-D3": -0.21, "ωB97M-V": -0.29}, {"member": "MeOH", "note": "0.6 per nm²; no bond to the surface; its class is unchecked against measurements", "r²SCAN+rVV10": -0.4, "rev-vdW-DF2": -0.31, "RPBE-D3": -0.27, "HSE06-D3": -0.33, "ωB97M-V": -0.42}, {"member": "EtOH", "note": "0.6 per nm²; no bond to the surface; its class is unchecked against measurements", "r²SCAN+rVV10": -0.47, "rev-vdW-DF2": -0.37, "RPBE-D3": -0.33, "HSE06-D3": -0.4, "ωB97M-V": -0.51}], "agreement": {"margin": 0.05, "all methods": {"on_each_member's_sign": {"agree": 3, "disagree": 0}, "on_each_pair's_order": {"agree": 3, "disagree": 0}}, "rev-vdW-DF2 against r²SCAN+rVV10": {"on_each_member's_sign": {"agree": 3, "disagree": 0}, "on_each_pair's_order": {"agree": 3, "disagree": 0}, "mean_difference": 0.0933, "mean_absolute_difference_as_percent_of_the_mean_size": 24.1, "mean_absolute_difference_in_changes_between_members_as_percent_of_their_mean_size": 5.6}, "RPBE-D3 against r²SCAN+rVV10": {"on_each_member's_sign": {"agree": 3, "disagree": 0}, "on_each_pair's_order": {"agree": 3, "disagree": 0}, "mean_difference": 0.137, "mean_absolute_difference_as_percent_of_the_mean_size": 35.3, "mean_absolute_difference_in_changes_between_members_as_percent_of_their_mean_size": 5.6}, "HSE06-D3 against r²SCAN+rVV10": {"on_each_member's_sign": {"agree": 3, "disagree": 0}, "on_each_pair's_order": {"agree": 3, "disagree": 0}, "mean_difference": 0.0733, "mean_absolute_difference_as_percent_of_the_mean_size": 19.0, "mean_absolute_difference_in_changes_between_members_as_percent_of_their_mean_size": 5.6}, "ωB97M-V against r²SCAN+rVV10": {"on_each_member's_sign": {"agree": 3, "disagree": 0}, "on_each_pair's_order": {"agree": 3, "disagree": 0}, "mean_difference": -0.02, "mean_absolute_difference_as_percent_of_the_mean_size": 5.2, "mean_absolute_difference_in_changes_between_members_as_percent_of_their_mean_size": 22.2}}}]}